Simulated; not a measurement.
{"material": "Pm-3m CuAu₃(100) on F-43m GaSb(100)", "family": "metals on semiconductors and insulators", "design": {"substrate": "GaSb", "film": "CuAu3", "fit": 1}, "method": "One abrupt interface between two stoichiometric slabs in vacuum, at 0 K, with the film strained to the substrate. Indices are on the axes of each space group's standard setting. Each crystal was relaxed beforehand in r²SCAN+rVV10 in VASP. The learned potential PET-MAD ranked its faces and endings, and with D3 chose the arrangement, and but for magnetic metals and some other magnets set the film's thinning and inner displacements and each slab's far face, which DFT holds as they are. r²SCAN+rVV10 in our DFT code (PAW, 480 eV, dipole correction) relaxed up to 6 Å on each side of the interface, and the same atoms of each slab alone, for up to three pairs of endings. The values are those of the pair with the highest work of separation less the cost of its two cuts, which is the potential's less what the bare slabs gain in DFT. Band edges are those of the unstrained bulk crystals in HSE06, plus any spin–orbit shift from r²SCAN in VASP, lined up by the atoms' potentials in each slab's middle, and followed to the interface along any field there.", "check_against_measurements": {"summary": "The barriers were compared with published measurements on 249 pairs, whatever face was measured and with a pair's two barriers related by its measured gap, and were 0.45 eV off for electrons and 0.53 for holes (root mean square), with the largest misses on wide gaps. Their differences between two substrates under one metal beat predicting none, though for electrons only narrowly without the gaps of over 5 eV, but those between two metals on one substrate didn't: they were 0.44 eV off against 0.38, though 70% of those measured at 0.2 eV or more had the right sign. The works were compared with those of 62 pairs, mostly from liquid drops on ceramics or glass and then raised by 28% (the median by which the solid metals' calculated surface energies exceed their liquids' measured surface tensions), and were 0.76 J/m² too high on average, most of all on nitrides, SiC and diamond, and their differences were worse than predicting none (1.04 against 0.54 J/m²). The dipole is unchecked. Where two metals' barriers were calculated to differ by 0.65 eV or more, the measured difference was typically a third of that, so a ranking of metals is the calculation's, and may not hold in real contacts. The 25 electron barriers that were calculated at 0.6 eV or less, with 1.5 eV or more for holes, were 0.5 eV too low on average. About a fifth of the library was added after this comparison: most of its magnets, ordered alloys and semimetals, every crystal of over 24 atoms, and those with Pr, Nd or a noble gas. Eleven electron barriers with those metals, seven of them Cr's, were then 0.77 eV off, or 0.43 without Cr on BN, which was 2.2 eV too low. Three more were stopped unfinished.", "properties": {"electron barrier": {"bar": "missed, with an error in a change of substrate of 0.63 eV, against a bar of 0.40 and 1.31 for predicting no change", "least_change_taken_as_resolved": "0.65 eV"}, "hole barrier": {"bar": "missed, with an error in a change of substrate of 0.80 eV, against a bar of 0.40 and 1.71 for predicting no change", "least_change_taken_as_resolved": "0.8 eV"}}, "failed": {"a barrier's change between two metals on one substrate": "an error of 0.44 eV, against a bar of 0.40 and 0.38 for predicting no change", "work of separation": "an error in a change of 1.04 J/m², against a bar of 0.45 and 0.54 for predicting no change"}}, "known_limit": "Against measurements of liquid metals on crystals with a gap, this method's works of separation did worse than predicting no change. They are those of ideal, clean faces, and can be many times the measured ones, above all on diamond, SiC and nitrides. Our DFT code often warns that a k-mesh, which is shifted off Γ, lacks the crystal's symmetry. For 107 bulk crystals with that warning, the HSE06 gaps were within 0.1 eV of VASP's. Its effect on the slabs is untested.", "warnings": ["Nothing tests how far the two crystals would react in time, or whether this interface could be grown. Other faces, endings or oxygen contents can give very different values."], "caution": "Some of these results are doubtful; see the notes after them.", "substrate": {"formula": "GaSb", "space_group": "F-43m", "lattice_lengths_A": [6.11, 6.11, 6.11], "face": "(100)", "cells_in_the_ending": 2, "outer_planes_before_relaxing": "Ga, Sb₂ at 1.5 Å", "on_the_relaxed_bare_face": "each element's outermost atom lies at a depth of 0.0 Å for Ga and 0.1 Å for Sb", "hse06_gap_eV": 0.61, "r2scan_rvv10_gap_without_spin_orbit_coupling_eV": 0.49, "spin_orbit_coupling_included": true, "bare_ionisation_energy_eV": 4.34, "bare_electron_affinity_eV": 3.73}, "film": {"formula": "CuAu3", "space_group": "Pm-3m", "lattice_lengths_A": [3.999, 3.999, 3.999], "face": "(100)", "cells_in_the_ending": 1, "outer_planes_before_relaxing": "CuAu, Au₂ at 2.0 Å", "on_the_relaxed_bare_face": "each element's outermost atom lies at a depth of 0.0 Å for Au and 0.2 Å for Cu", "note": "The lattice lengths are the unstrained crystal's, and the bare levels the strained film's.", "bare_work_function_eV": 5.05}, "fit": "5 cells of CuAu₃(100) on 4 of GaSb(100), with [02-1] along [01-1], in 74.7 Å² and 124 atoms; the film is strained by −3.4% and −3.4% in the plane and +5.0% along its normal", "values": {"electron_barrier_eV": 0.53, "hole_barrier_eV": 0.08, "work_of_separation_J_per_m2": 1.66, "shortest_distance_across_A": 2.54, "interface_dipole_eV": 0.79}, "standard_errors": {"work_of_separation_J_per_m2": 0.12, "electron_barrier_eV": 0.05, "hole_barrier_eV": 0.05, "interface_dipole_eV": 0.12, "shortest_distance_across_A": 0.01}, "definitions": {"electron_barrier_eV": "The substrate's conduction edge less the Fermi level.", "hole_barrier_eV": "The Fermi level less the substrate's valence edge.", "work_of_separation_J_per_m2": "The energy to part the interface into two relaxed slabs, with the film still strained.", "shortest_distance_across_A": "The shortest distance between an atom of the substrate and one of the film.", "interface_dipole_eV": "How far joining raises the film's levels against the substrate's, from where a common vacuum level puts them.", "standard_errors": "Rough allowances for tied endings, a field in a slab, charge in r²SCAN's bands or a semimetal's gap on the k-mesh. They aren't statistical, and leave out the method's own error."}, "search": ["the learned potential PET-MAD, with D3's dispersion, relaxed 32 placings of 4 pairs of endings, and has a work of separation of 1.68 J/m² for this one", "GaSb(100) is made neutral by a partly filled outer plane, and ends, before relaxing and in 2 cells of its face, in Ga, Sb₂ at 1.5 Å", "CuAu₃ ends, before relaxing and in one cell of its face, in CuAu, Au₂ at 2.0 Å"], "other_endings": ["in the same DFT with GaSb ending in Sb, Ga₂ at 1.5 Å, which ranks 0.05 J/m² behind: electron barrier 0.63 eV, hole barrier −0.01 eV, dipole +0.55 eV and work of separation 1.89 J/m², with a bare ionisation energy of 4.49 eV for GaSb and Au–Ga nearest across (its joined cell's furthest atom, of Sb, moved 1.10 Å; less sure, for a field in a slab, a negative barrier, states deep in a bare slab's gap and a rearranged bare slab)", "in the same DFT with CuAu₃ ending in Au₂, CuAu at 2.0 Å, which ranks 0.16 J/m² behind: electron barrier 0.51 eV, hole barrier 0.11 eV, dipole +0.90 eV and work of separation 1.50 J/m², with a bare work function of 5.13 eV for CuAu₃ and Au–Ga nearest across (its joined cell's furthest atom, of Au, moved 1.47 Å; less sure, for a rearranged joined cell, a rearranged bare slab and the start of a reaction or of mixing)", "another pair of endings ties with the first, in this ranking or in the potential's alone, so its values could have come first"], "bonding": "shortest distance across 2.54 Å (Cu–Ga, the film's atom first); contacts within 1.17 times their covalent radii and 0.7 Å of both atoms' shortest: Cu–Ga 5.4 per nm² at 2.54–2.60 Å, Au–Ga 5.4 per nm² at 2.55–2.58 Å, Cu–Sb 5.4 per nm² at 2.67–2.74 Å, Au–Sb 5.4 per nm² at 2.79–2.81 Å", "structure": {"cell_A": [[0.0, 8.64, 0.0], [-8.64, 0.0, 0.0], [0.0, 0.0, 48.0]], "symbols": "Ga Sb Sb Ga Ga Sb Sb Ga Ga Sb Sb Ga Ga Sb Sb Ga Ga Sb Sb Ga Ga Sb Sb Ga Ga Sb Sb Ga Ga Sb Sb Ga Ga Sb Sb Ga Ga Sb Sb Ga Ga Sb Sb Ga Ga Sb Sb Ga Ga Sb Sb Ga Ga Sb Sb Ga Ga Sb Sb Ga Ga Sb Sb Ga Au Au Cu Au Au Au Cu Au Au Au Cu Au Au Au Cu Au Au Au Cu Au Au Au Cu Au Au Au Cu Au Au Au Cu Au Au Au Cu Au Au Au Cu Au Au Au Cu Au Au Au Cu Au Au Au Cu Au Au Au Cu Au Au Au Cu Au", "substrate_atoms": 64, "positions_from_the_learned_potential_A": [[-4.31, 4.32, 6.71], [-6.8, 4.32, 6.83], [-1.82, 4.32, 6.83], [-2.16, 6.48, 8.44], [-2.16, 2.16, 8.44], [-8.64, 2.15, 10.01], [-0.0, 6.49, 10.01], [-0.0, 0.0, 11.53], [-0.0, 4.32, 11.53], [-6.48, 4.32, 13.06], [-2.16, 4.32, 13.06], [-6.48, 2.16, 14.58], [-6.48, 6.48, 14.58], [-0.0, 2.16, 16.11], [-0.0, 6.48, 16.11], [-4.32, 4.32, 17.64], [0.0, 4.32, 17.64], [-6.48, 4.32, 19.17], [-2.16, 4.32, 19.17], [-6.48, 2.16, 20.69], [-2.16, 2.16, 20.69], [0.0, 2.16, 22.22], [-0.0, 6.48, 22.22], [-4.32, 4.32, 23.75], [0.0, 4.32, 23.75], [-6.51, 4.31, 25.28], [-2.13, 4.32, 25.28], [-2.05, 6.49, 26.79], [-2.28, 2.18, 26.83], [-0.11, 1.78, 28.35], [-8.54, 6.83, 28.35], [-8.61, 4.3, 29.26], [-8.63, 8.64, 6.71], [-2.48, 0.0, 6.83], [-6.14, 8.64, 6.83], [-6.48, 2.16, 8.44], [-6.48, 6.48, 8.44], [-4.32, 6.47, 10.01], [-4.32, 2.17, 10.01], [-4.32, 4.32, 11.53], [-4.32, 0.0, 11.53], [-2.16, 0.0, 13.06], [-6.48, 0.0, 13.06], [-2.16, 6.48, 14.58], [-2.16, 2.16, 14.58], [-4.32, 6.48, 16.11], [-4.32, 2.16, 16.11], [0.0, 0.0, 17.64], [-4.32, 0.0, 17.64], [-2.16, 8.64, 19.17], [-6.48, 0.0, 19.17], [-2.16, 6.48, 20.69], [-6.48, 6.48, 20.69], [-4.32, 6.48, 22.22], [-4.32, 2.16, 22.22], [0.0, 0.0, 23.75], [-4.32, 0.0, 23.75], [-2.18, 0.01, 25.29], [-6.45, 8.62, 25.29], [-6.6, 2.14, 26.79], [-6.37, 6.45, 26.83], [-4.18, 6.17, 28.35], [-4.47, 2.44, 28.36], [-4.31, 8.62, 29.26], [-3.45, 2.56, 41.29], [-4.31, 8.6, 41.29], [-5.18, 1.7, 39.22], [-2.58, 0.83, 39.19], [-3.45, 2.56, 37.1], [-4.32, 8.61, 37.1], [-5.17, 1.7, 35.0], [-2.58, 0.84, 35.01], [-3.43, 2.57, 32.88], [-4.32, 8.61, 32.94], [-5.07, 1.7, 30.94], [-2.43, 0.79, 30.75], [-8.63, 4.28, 41.29], [-0.85, 1.69, 41.29], [-1.72, 3.43, 39.22], [-7.77, 2.56, 39.19], [-8.64, 4.29, 37.1], [-0.86, 1.7, 37.1], [-1.72, 3.43, 34.99], [-7.76, 2.56, 35.01], [-8.63, 4.29, 32.95], [-0.84, 1.69, 32.91], [-1.74, 3.43, 30.97], [-7.62, 2.51, 30.79], [-1.72, 7.74, 41.29], [-2.58, 5.15, 41.29], [-3.45, 6.88, 39.22], [-0.86, 6.02, 39.19], [-1.72, 7.75, 37.1], [-2.59, 5.16, 37.1], [-3.46, 6.88, 35.0], [-0.87, 6.02, 35.01], [-1.73, 7.75, 32.93], [-2.62, 5.16, 32.88], [-3.56, 6.88, 30.93], [-1.02, 6.05, 30.79], [-6.9, 0.83, 41.29], [-7.77, 6.88, 41.29], [-8.63, 8.61, 39.22], [-6.04, 7.74, 39.19], [-6.91, 0.84, 37.1], [-7.77, 6.88, 37.1], [-8.64, 8.61, 35.0], [-6.05, 7.74, 35.01], [-6.91, 0.83, 32.93], [-7.79, 6.89, 32.9], [-8.63, 8.61, 30.43], [-6.19, 7.78, 30.75], [-5.17, 6.01, 41.29], [-6.04, 3.42, 41.29], [-6.91, 5.15, 39.22], [-4.31, 4.29, 39.19], [-5.18, 6.02, 37.1], [-6.04, 3.43, 37.1], [-6.91, 5.15, 35.0], [-4.31, 4.29, 35.0], [-5.2, 6.01, 32.88], [-6.01, 3.42, 32.88], [-6.88, 5.15, 30.98], [-4.31, 4.29, 30.47]], "relaxed_positions_A": [[-4.31, 4.32, 6.71], [-6.8, 4.32, 6.83], [-1.82, 4.32, 6.83], [-2.16, 6.48, 8.44], [-2.16, 2.16, 8.44], [-8.64, 2.15, 10.01], [-0.0, 6.49, 10.01], [0.0, 0.0, 11.53], [0.0, 4.32, 11.53], [-6.48, 4.32, 13.06], [-2.16, 4.32, 13.06], [-6.48, 2.16, 14.58], [-6.48, 6.48, 14.58], [0.0, 2.16, 16.11], [0.0, 6.48, 16.11], [-4.32, 4.32, 17.64], [0.0, 4.32, 17.64], [-6.48, 4.32, 19.17], [-2.16, 4.32, 19.17], [-6.48, 2.16, 20.69], [-2.16, 2.16, 20.69], [0.0, 2.16, 22.22], [0.0, 6.48, 22.22], [-4.32, 4.32, 23.75], [0.0, 4.32, 23.75], [-6.5, 4.32, 25.27], [-2.14, 4.32, 25.27], [-2.07, 6.48, 26.79], [-2.28, 2.18, 26.83], [-0.09, 1.82, 28.35], [-8.55, 6.81, 28.35], [-8.63, 4.31, 29.31], [-8.63, 8.64, 6.71], [-2.48, 0.0, 6.83], [-6.14, 8.64, 6.83], [-6.48, 2.16, 8.44], [-6.48, 6.48, 8.44], [-4.32, 6.47, 10.01], [-4.32, 2.17, 10.01], [-4.32, 4.32, 11.53], [-4.32, 0.0, 11.53], [-2.16, 0.0, 13.06], [-6.48, 0.0, 13.06], [-2.16, 6.48, 14.58], [-2.16, 2.16, 14.58], [-4.32, 6.48, 16.11], [-4.32, 2.16, 16.11], [0.0, 0.0, 17.64], [-4.32, 0.0, 17.64], [-2.16, 8.64, 19.17], [-6.48, 0.0, 19.17], [-2.16, 6.48, 20.69], [-6.48, 6.48, 20.69], [-4.32, 6.48, 22.22], [-4.32, 2.16, 22.22], [0.0, 0.0, 23.75], [-4.32, 0.0, 23.75], [-2.18, 0.01, 25.28], [-6.46, 8.62, 25.28], [-6.57, 2.16, 26.79], [-6.36, 6.45, 26.83], [-4.19, 6.18, 28.38], [-4.45, 2.44, 28.38], [-4.32, 8.63, 29.29], [-3.45, 2.56, 41.38], [-4.31, 8.61, 41.38], [-5.18, 1.7, 39.32], [-2.58, 0.84, 39.28], [-3.45, 2.57, 37.2], [-4.31, 8.62, 37.2], [-5.18, 1.7, 35.07], [-2.58, 0.86, 35.09], [-3.43, 2.58, 32.93], [-4.31, 8.62, 33.01], [-5.07, 1.75, 30.96], [-2.44, 0.76, 30.83], [-8.63, 4.29, 41.38], [-0.85, 1.7, 41.38], [-1.72, 3.43, 39.32], [-7.77, 2.57, 39.28], [-8.63, 4.3, 37.2], [-0.86, 1.71, 37.2], [-1.73, 3.44, 35.07], [-7.77, 2.58, 35.09], [-8.64, 4.3, 32.99], [-0.85, 1.69, 32.97], [-1.74, 3.45, 31.02], [-7.66, 2.48, 30.84], [-1.72, 7.74, 41.38], [-2.58, 5.15, 41.38], [-3.45, 6.89, 39.32], [-0.86, 6.02, 39.28], [-1.72, 7.75, 37.2], [-2.59, 5.16, 37.2], [-3.45, 6.89, 35.07], [-0.86, 6.01, 35.09], [-1.72, 7.75, 33.02], [-2.62, 5.17, 32.92], [-3.56, 6.86, 30.96], [-0.98, 6.13, 30.83], [-6.9, 0.83, 41.38], [-7.77, 6.88, 41.38], [-8.63, 8.62, 39.32], [-6.04, 7.75, 39.28], [-6.91, 0.84, 37.2], [-7.77, 6.89, 37.2], [-8.63, 8.62, 35.09], [-6.05, 7.74, 35.09], [-6.91, 0.84, 33.02], [-7.78, 6.9, 32.96], [-8.63, 8.63, 30.3], [-6.19, 7.84, 30.82], [-5.17, 6.02, 41.38], [-6.04, 3.42, 41.38], [-6.9, 5.16, 39.32], [-4.31, 4.29, 39.28], [-5.18, 6.02, 37.2], [-6.04, 3.43, 37.2], [-6.9, 5.15, 35.07], [-4.31, 4.3, 35.06], [-5.2, 6.02, 32.93], [-6.01, 3.43, 32.92], [-6.88, 5.15, 31.02], [-4.31, 4.3, 30.47]], "largest_force_eV_per_A": 0.023}, "notes_on_the_results": {"warnings": ["GaSb's bare levels, and so the dipole, are those of its partly filled plane, and may be far from a real surface's. So may the line-up, where the crystals hardly bond.", "Alone, the slab of GaSb has rearranged, moving an atom of Ga by 1.3 Å. Its bare levels are that slab's, and the work is measured against it."]}, "run_times": ["structure search with the learned potential PET-MAD and D3 (124 atoms): 202 s on 16 vCPUs (Intel Xeon).", "r²SCAN+rVV10 potentials and edges of a bulk crystal in our DFT code (2 atoms): 4 s on 16 vCPUs (AMD EPYC).", "HSE06 band edges of a bulk crystal in our DFT code (2 atoms): 8 s on 16 vCPUs (AMD EPYC).", "r²SCAN+rVV10 relaxation of a slab in our DFT code, 7 runs (60 to 124 atoms): 52 to 809 s each on 16 vCPUs (Intel Xeon).", "r²SCAN+rVV10 single point of a slab in our DFT code, 7 runs (60 to 124 atoms): 121 to 1,037 s each on 16 vCPUs (Intel Xeon)."]}